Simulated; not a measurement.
{"series": "Paramagnetic pairs with Al on a site of In in bixbyite In₂O₃, at the charge +2", "what_changes": "its partner (a small v is a vacancy)", "about": "These values are gathered from the members' own records, and the series may have further members that aren't given here. A pair of members is compared in the methods that have both. The methods disagree on it if two put it in opposite orders, each by more than any stated margin, and it's otherwise too close to tell if one is within that margin. Signs are counted likewise. A percentage is null where the mean size is within the margin. Agreement between methods doesn't show that they're right.", "quantities": [{"quantity": "the principal hyperfine coupling of ¹¹⁵In, for the shell and along the axis where it's largest in HSE06, in MHz", "methods_and_checks": ["These are calculated by DFT in VASP, in HSE06, a dielectric-dependent PBE0, r²SCAN and PBEsol, all at HSE06's static structure, with no spin–orbit coupling. Even in the hybrids, a small isotropic part can be off by tens of per cent or more for that reason, as each record's tests on radicals show. Each cell has one k-point. For the same spin density a coupling goes as 1/S. Against measured couplings, HSE06's median error in size was 7% for nuclei other than transition-metal guests' own, which passed our check, and 39% for those, which missed it: d³ and d⁵ ions were too small, and the d⁷ and d⁸ ions of Co, Ni and Cu too large."], "members": [{"member": "Mo_In, S = 1/2", "note": "on site 1 of In's 2 kinds (6 O at a mean 2.18 Å in the crystal) and site 2 of In's 2 kinds (6 O at a mean 2.19 Å in the crystal). In PBEsol this coupling differs between the one k-point and a mesh by 23% of the larger.", "HSE06": 229.0, "DD-PBE0": 234.0, "r²SCAN": 311.0, "PBEsol": 463.0}, {"member": "N_O, S = 1/2", "note": "on site 2 of In's 2 kinds (6 O at a mean 2.19 Å in the crystal)", "HSE06": 93.9, "DD-PBE0": 95.4, "r²SCAN": 114.0, "PBEsol": 141.0}], "agreement": {"margin": 1.0, "all methods": {"on_each_member's_sign": {"agree": 2, "disagree": 0}, "on_each_pair's_order": {"agree": 1, "disagree": 0}}, "DD-PBE0 against HSE06": {"on_each_member's_sign": {"agree": 2, "disagree": 0}, "on_each_pair's_order": {"agree": 1, "disagree": 0}, "mean_difference": 3.25, "mean_absolute_difference_as_percent_of_the_mean_size": 2.0, "mean_absolute_difference_in_changes_between_members_as_percent_of_their_mean_size": 2.6}, "r²SCAN against HSE06": {"on_each_member's_sign": {"agree": 2, "disagree": 0}, "on_each_pair's_order": {"agree": 1, "disagree": 0}, "mean_difference": 51.0, "mean_absolute_difference_as_percent_of_the_mean_size": 31.6, "mean_absolute_difference_in_changes_between_members_as_percent_of_their_mean_size": 45.8}, "PBEsol against HSE06": {"on_each_member's_sign": {"agree": 2, "disagree": 0}, "on_each_pair's_order": {"agree": 1, "disagree": 0}, "mean_difference": 141.0, "mean_absolute_difference_as_percent_of_the_mean_size": 87.1, "mean_absolute_difference_in_changes_between_members_as_percent_of_their_mean_size": 138.3}}}, {"quantity": "the principal hyperfine coupling of ¹⁷O, for the shell and along the axis where it's largest in HSE06, in MHz", "methods_and_checks": ["These are calculated by DFT in VASP, in HSE06, a dielectric-dependent PBE0, r²SCAN and PBEsol, all at HSE06's static structure, with no spin–orbit coupling. Even in the hybrids, a small isotropic part can be off by tens of per cent or more for that reason, as each record's tests on radicals show. Each cell has one k-point. For the same spin density a coupling goes as 1/S. Against measured couplings, HSE06's median error in size was 7% for nuclei other than transition-metal guests' own, which passed our check, and 39% for those, which missed it: d³ and d⁵ ions were too small, and the d⁷ and d⁸ ions of Co, Ni and Cu too large."], "members": [{"member": "Mo_In, S = 1/2", "note": "on site 1 of In's 2 kinds (6 O at a mean 2.18 Å in the crystal) and site 2 of In's 2 kinds (6 O at a mean 2.19 Å in the crystal). In PBEsol this coupling differs between the one k-point and a mesh by 13% of the larger.", "HSE06": -19.3, "DD-PBE0": -19.2, "r²SCAN": -23.5, "PBEsol": -20.7}, {"member": "N_O, S = 1/2", "note": "on site 2 of In's 2 kinds (6 O at a mean 2.19 Å in the crystal)", "HSE06": -95.1, "DD-PBE0": -94.3, "r²SCAN": -109.0, "PBEsol": -86.1}], "agreement": {"margin": 1.0, "all methods": {"on_each_member's_sign": {"agree": 2, "disagree": 0}, "on_each_pair's_order": {"agree": 1, "disagree": 0}}, "DD-PBE0 against HSE06": {"on_each_member's_sign": {"agree": 2, "disagree": 0}, "on_each_pair's_order": {"agree": 1, "disagree": 0}, "mean_difference": 0.45, "mean_absolute_difference_as_percent_of_the_mean_size": 0.8, "mean_absolute_difference_in_changes_between_members_as_percent_of_their_mean_size": 0.9}, "r²SCAN against HSE06": {"on_each_member's_sign": {"agree": 2, "disagree": 0}, "on_each_pair's_order": {"agree": 1, "disagree": 0}, "mean_difference": -9.05, "mean_absolute_difference_as_percent_of_the_mean_size": 15.8, "mean_absolute_difference_in_changes_between_members_as_percent_of_their_mean_size": 12.8}, "PBEsol against HSE06": {"on_each_member's_sign": {"agree": 2, "disagree": 0}, "on_each_pair's_order": {"agree": 1, "disagree": 0}, "mean_difference": 3.8, "mean_absolute_difference_as_percent_of_the_mean_size": 9.1, "mean_absolute_difference_in_changes_between_members_as_percent_of_their_mean_size": 13.7}}}]}